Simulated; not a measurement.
{"formula": "Sr3Os2O10", "space_group": "C2/m", "property": "Bader charges", "method": {"name": "r²SCAN, with Bader's analysis of the density", "program": "our DFT code", "known_error": "In our tests on over 100 crystals, our DFT code's and VASP's mean charges of an element differed by 0.01 e in the median, and by about 0.3 e at most, in perchlorates, where our DFT code's match a calculation with all the electrons."}, "notes": ["Sites are numbered by element in the order of the structure's list, and are given only where an element's atoms differ by 0.05 e or more.", "A Bader charge is not an oxidation state: in a salt it's usually smaller, and in an alloy it also counts how the atoms share the space.", "Our own script averages the atoms' charges, and gives any maximum of the density on a bond between two like atoms of a non-metal or metalloid to those atoms.", "The values leave out spin–orbit coupling."], "values": {"mean_charges_e": {"Sr": 1.68, "Os": 2.67, "O": -1.04}, "charges_of_unlike_sites_e": {"O1": -1.08, "O2": -1.13, "O3": -1.03, "O4": -0.98}, "mean_basin_volumes_Å3": {"Sr": 16.6, "Os": 9.3, "O": 13.9}}, "structure": {"cell": {"a": 8.076, "b": 7.977, "c": 7.11, "beta": 115.01}, "sites": [["Sr", "2a", 0, 0, 0], ["Sr", "4h", 0, 0.2592, 0.5], ["Os", "4i", 0.3545, 0, 0.812], ["O", "4i", 0.1054, 0, 0.7203], ["O", "4i", 0.3147, 0, 0.528], ["O", "4i", 0.3619, 0, 0.09], ["O", "8j", 0.1189, 0.2769, 0.1949]], "relaxed_in": "r²SCAN", "starting_structure": "a guess, made by putting other elements into another crystal's structure, and relaxing or resizing it with learned potentials"}, "ground_state": {"method": "r²SCAN", "program": "our DFT code", "energy_above_hull_meV_per_atom": 0, "magnetic_order": "none"}, "notes_on_the_results": {"notes": ["The remaining notes are on the crystal's structure and ground state.", "At its size, the gap in r²SCAN is typically 20 to 40% too narrow, by our tests, and can be under half the real one."]}, "run_times": {"this_property": ["Our DFT code, r²SCAN single point with Bader charges (15 atoms, 192 k-points): 8 s on 16 vCPUs (Intel Xeon)."]}}